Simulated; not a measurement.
{"series": "Wet etching by HF₂⁻ with NH₄⁺, with 3 further water molecules: Si–H, with H or SiH₃ on the centre", "what_changes": "the number of SiH₃ groups on the centre", "about": "These values are gathered from the members' own records, and the series may have further members that aren't given here. A pair of members is compared in the methods that have both. The methods disagree on it if two put it in opposite orders, each by more than any stated margin, and it's otherwise too close to tell if one is within that margin. Signs are counted likewise. A percentage is null where the mean size is within the margin. Agreement between methods doesn't show that they're right.", "quantities": [{"quantity": "the free-energy barrier at 25 °C, in kJ/mol, as the largest rise from the separate reactants, their complex or an intermediate", "methods_and_checks": ["Each cluster is a free molecule, whose name gives the bond that breaks after a dash, or as atoms 1 and 2 of its SMILES, and one step's rate isn't a film's etch rate. The functionals' values are def2-TZVPD single points by PySCF 2.15.1, in SMD water unless another continuum is named, on B3LYP-D4's structures, which a learned potential proposed, and with B3LYP-D4's vibrations. Any CCSD(T) is Psi4 1.11's DLPNO, with MP2's correction to the basis limit and ωB97M-V's solvation. The separate reactants are the cluster alone, and the etchant with its waters, each at 1 mol/L but for water, which is pure. Every method's barrier is along the path whose top is the lowest found by ωB97M-V, though it may start from a minimum beside that path, and every method's highest free energy is on that same path, which needn't be the lowest by the other methods. These calculations missed their check against measurements. ωB97M-V's barriers are 13 kJ/mol (17%) off on average for molecules in water, and order 49 of 53 clearly different pairs rightly, but its differences are about as far off as the measured ones are large. Against films' etch rates it's 27 kJ/mol (30%) off for Si, Ge and their compounds, and 44 (54%) too low for metals' oxides. It orders only 24 of 35 clear pairs of films rightly, and wrongly makes nitride faster than silica in dilute HF, and Ge slower than Si in H₂O₂.", "The etchant's parts start together, and the cost of bringing them together from a dilute bath is left out."], "members": [{"member": "SiH₃–H", "note": "Associative. Its zero leaves out the coming together of HF₂⁻ and NH₄⁺ from a dilute bath, whose free energy is +11 kJ/mol by ωB97M-V at 1 mol/L, from three waters round each.", "ωB97M-V": 71.8, "PBE0-D3(BJ)": 68.0, "r²SCAN-D4": 67.1, "LC-ωPBE-D3(BJ)": 73.8, "CCSD(T)": 80.4, "ωB97M-V in C-PCM": 76.2}, {"member": "SiH₂(SiH₃)–H", "note": "Associative. Its zero leaves out the coming together of HF₂⁻ and NH₄⁺ from a dilute bath, whose free energy is +11 kJ/mol by ωB97M-V at 1 mol/L, from three waters round each.", "ωB97M-V": 76.0, "PBE0-D3(BJ)": 72.0, "r²SCAN-D4": 69.7, "LC-ωPBE-D3(BJ)": 79.1, "CCSD(T)": 85.1, "ωB97M-V in C-PCM": 78.6}, {"member": "SiH(SiH₃)₂–H", "note": "Associative. Its zero leaves out the coming together of HF₂⁻ and NH₄⁺ from a dilute bath, whose free energy is +11 kJ/mol by ωB97M-V at 1 mol/L, from three waters round each.", "ωB97M-V": 83.3, "PBE0-D3(BJ)": 83.1, "r²SCAN-D4": 75.0, "LC-ωPBE-D3(BJ)": 87.7, "CCSD(T)": 94.5, "ωB97M-V in C-PCM": 88.9}, {"member": "Si(SiH₃)₃–H", "note": "Associative. Its zero leaves out the coming together of HF₂⁻ and NH₄⁺ from a dilute bath, whose free energy is +11 kJ/mol by ωB97M-V at 1 mol/L, from three waters round each.", "ωB97M-V": 88.8, "PBE0-D3(BJ)": 87.2, "r²SCAN-D4": 82.9, "LC-ωPBE-D3(BJ)": 91.5, "ωB97M-V in C-PCM": 94.4}], "agreement": {"margin": 4.0, "all methods": {"on_each_member's_sign": {"agree": 4, "disagree": 0}, "on_each_pair's_order": {"agree": 4, "disagree": 0, "too_close_to_tell": 2}}, "PBE0-D3(BJ) against ωB97M-V": {"on_each_member's_sign": {"agree": 4, "disagree": 0}, "on_each_pair's_order": {"agree": 5, "disagree": 0, "too_close_to_tell": 1}, "mean_difference": -2.4, "mean_absolute_difference_as_percent_of_the_mean_size": 3.0, "mean_absolute_difference_in_changes_between_members_as_percent_of_their_mean_size": 23.3}, "r²SCAN-D4 against ωB97M-V": {"on_each_member's_sign": {"agree": 4, "disagree": 0}, "on_each_pair's_order": {"agree": 5, "disagree": 0, "too_close_to_tell": 1}, "mean_difference": -6.3, "mean_absolute_difference_as_percent_of_the_mean_size": 7.9, "mean_absolute_difference_in_changes_between_members_as_percent_of_their_mean_size": 19.2}, "LC-ωPBE-D3(BJ) against ωB97M-V": {"on_each_member's_sign": {"agree": 4, "disagree": 0}, "on_each_pair's_order": {"agree": 5, "disagree": 0, "too_close_to_tell": 1}, "mean_difference": 3.05, "mean_absolute_difference_as_percent_of_the_mean_size": 3.8, "mean_absolute_difference_in_changes_between_members_as_percent_of_their_mean_size": 13.0}, "ωB97M-V in C-PCM against ωB97M-V": {"on_each_member's_sign": {"agree": 4, "disagree": 0}, "on_each_pair's_order": {"agree": 5, "disagree": 0, "too_close_to_tell": 1}, "mean_difference": 4.55, "mean_absolute_difference_as_percent_of_the_mean_size": 5.7, "mean_absolute_difference_in_changes_between_members_as_percent_of_their_mean_size": 17.5}, "CCSD(T) against ωB97M-V": {"on_each_member's_sign": {"agree": 3, "disagree": 0}, "on_each_pair's_order": {"agree": 3, "disagree": 0}, "mean_difference": 9.63, "mean_absolute_difference_as_percent_of_the_mean_size": 12.5, "mean_absolute_difference_in_changes_between_members_as_percent_of_their_mean_size": 22.6}}}, {"quantity": "the path's highest free energy above the separate reactants at 25 °C, in kJ/mol", "methods_and_checks": ["Each cluster is a free molecule, whose name gives the bond that breaks after a dash, or as atoms 1 and 2 of its SMILES, and one step's rate isn't a film's etch rate. The functionals' values are def2-TZVPD single points by PySCF 2.15.1, in SMD water unless another continuum is named, on B3LYP-D4's structures, which a learned potential proposed, and with B3LYP-D4's vibrations. Any CCSD(T) is Psi4 1.11's DLPNO, with MP2's correction to the basis limit and ωB97M-V's solvation. The separate reactants are the cluster alone, and the etchant with its waters, each at 1 mol/L but for water, which is pure. Every method's barrier is along the path whose top is the lowest found by ωB97M-V, though it may start from a minimum beside that path, and every method's highest free energy is on that same path, which needn't be the lowest by the other methods. These calculations missed their check against measurements. ωB97M-V's barriers are 13 kJ/mol (17%) off on average for molecules in water, and order 49 of 53 clearly different pairs rightly, but its differences are about as far off as the measured ones are large. Against films' etch rates it's 27 kJ/mol (30%) off for Si, Ge and their compounds, and 44 (54%) too low for metals' oxides. It orders only 24 of 35 clear pairs of films rightly, and wrongly makes nitride faster than silica in dilute HF, and Ge slower than Si in H₂O₂.", "The etchant's parts start together, and the cost of bringing them together from a dilute bath is left out."], "members": [{"member": "SiH₃–H", "ωB97M-V": 71.8, "PBE0-D3(BJ)": 68.0, "r²SCAN-D4": 67.1, "LC-ωPBE-D3(BJ)": 73.8, "CCSD(T)": 80.4, "ωB97M-V in C-PCM": 76.2}, {"member": "SiH₂(SiH₃)–H", "ωB97M-V": 76.0, "PBE0-D3(BJ)": 72.0, "r²SCAN-D4": 69.7, "LC-ωPBE-D3(BJ)": 79.1, "CCSD(T)": 85.1, "ωB97M-V in C-PCM": 78.6}, {"member": "SiH(SiH₃)₂–H", "ωB97M-V": 83.3, "PBE0-D3(BJ)": 83.1, "r²SCAN-D4": 75.0, "LC-ωPBE-D3(BJ)": 87.7, "CCSD(T)": 94.5, "ωB97M-V in C-PCM": 88.9}, {"member": "Si(SiH₃)₃–H", "ωB97M-V": 88.8, "PBE0-D3(BJ)": 87.2, "r²SCAN-D4": 82.9, "LC-ωPBE-D3(BJ)": 91.5, "ωB97M-V in C-PCM": 94.4}], "agreement": {"margin": 4.0, "all methods": {"on_each_member's_sign": {"agree": 4, "disagree": 0}, "on_each_pair's_order": {"agree": 4, "disagree": 0, "too_close_to_tell": 2}}, "PBE0-D3(BJ) against ωB97M-V": {"on_each_member's_sign": {"agree": 4, "disagree": 0}, "on_each_pair's_order": {"agree": 5, "disagree": 0, "too_close_to_tell": 1}, "mean_difference": -2.4, "mean_absolute_difference_as_percent_of_the_mean_size": 3.0, "mean_absolute_difference_in_changes_between_members_as_percent_of_their_mean_size": 23.3}, "r²SCAN-D4 against ωB97M-V": {"on_each_member's_sign": {"agree": 4, "disagree": 0}, "on_each_pair's_order": {"agree": 5, "disagree": 0, "too_close_to_tell": 1}, "mean_difference": -6.3, "mean_absolute_difference_as_percent_of_the_mean_size": 7.9, "mean_absolute_difference_in_changes_between_members_as_percent_of_their_mean_size": 19.2}, "LC-ωPBE-D3(BJ) against ωB97M-V": {"on_each_member's_sign": {"agree": 4, "disagree": 0}, "on_each_pair's_order": {"agree": 5, "disagree": 0, "too_close_to_tell": 1}, "mean_difference": 3.05, "mean_absolute_difference_as_percent_of_the_mean_size": 3.8, "mean_absolute_difference_in_changes_between_members_as_percent_of_their_mean_size": 13.0}, "ωB97M-V in C-PCM against ωB97M-V": {"on_each_member's_sign": {"agree": 4, "disagree": 0}, "on_each_pair's_order": {"agree": 5, "disagree": 0, "too_close_to_tell": 1}, "mean_difference": 4.55, "mean_absolute_difference_as_percent_of_the_mean_size": 5.7, "mean_absolute_difference_in_changes_between_members_as_percent_of_their_mean_size": 17.5}, "CCSD(T) against ωB97M-V": {"on_each_member's_sign": {"agree": 3, "disagree": 0}, "on_each_pair's_order": {"agree": 3, "disagree": 0}, "mean_difference": 9.63, "mean_absolute_difference_as_percent_of_the_mean_size": 12.5, "mean_absolute_difference_in_changes_between_members_as_percent_of_their_mean_size": 22.6}}}]}